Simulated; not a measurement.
{"material": "P6₃/mmc C(0001) on R-3m RbDyS₂(10-14)", "family": "metals on semiconductors and insulators", "design": {"substrate": "RbDyS2", "film": "C P6_3/mmc", "fit": 1}, "method": "One abrupt interface between two stoichiometric slabs in vacuum, at 0 K, with the film strained to the substrate. Indices are on the axes of each space group's standard setting. Each crystal was relaxed beforehand in r²SCAN+rVV10 in VASP. The learned potential PET-MAD ranked its faces and endings, and with D3 chose the arrangement, and but for magnetic metals and some other magnets set the film's thinning and inner displacements and each slab's far face, which DFT holds as they are. r²SCAN+rVV10 in our DFT code (PAW, 480 eV, dipole correction) relaxed up to 6 Å on each side of the interface, and the same atoms of each slab alone, for up to three pairs of endings. The values are those of the pair with the highest work of separation less the cost of its two cuts, which is the potential's less what the bare slabs gain in DFT. Band edges are those of the unstrained bulk crystals in HSE06, plus any spin–orbit shift from r²SCAN in VASP, lined up by the atoms' potentials in each slab's middle, and followed to the interface along any field there.", "check_against_measurements": {"summary": "The barriers were compared with published measurements on 249 pairs, whatever face was measured and with a pair's two barriers related by its measured gap, and were 0.45 eV off for electrons and 0.53 for holes (root mean square), with the largest misses on wide gaps. Their differences between two substrates under one metal beat predicting none, though for electrons only narrowly without the gaps of over 5 eV, but those between two metals on one substrate didn't: they were 0.44 eV off against 0.38, though 70% of those measured at 0.2 eV or more had the right sign. The works were compared with those of 62 pairs, mostly from liquid drops on ceramics or glass and then raised by 28% (the median by which the solid metals' calculated surface energies exceed their liquids' measured surface tensions), and were 0.76 J/m² too high on average, most of all on nitrides, SiC and diamond, and their differences were worse than predicting none (1.04 against 0.54 J/m²). The dipole is unchecked. Where two metals' barriers were calculated to differ by 0.65 eV or more, the measured difference was typically a third of that, so a ranking of metals is the calculation's, and may not hold in real contacts. The 25 electron barriers that were calculated at 0.6 eV or less, with 1.5 eV or more for holes, were 0.5 eV too low on average. About a fifth of the library was added after this comparison: most of its magnets, ordered alloys and semimetals, every crystal of over 24 atoms, and those with Pr, Nd or a noble gas. Eleven electron barriers with those metals, seven of them Cr's, were then 0.77 eV off, or 0.43 without Cr on BN, which was 2.2 eV too low. Three more were stopped unfinished.", "properties": {"electron barrier": {"bar": "missed, with an error in a change of substrate of 0.63 eV, against a bar of 0.40 and 1.31 for predicting no change", "least_change_taken_as_resolved": "0.65 eV"}, "hole barrier": {"bar": "missed, with an error in a change of substrate of 0.80 eV, against a bar of 0.40 and 1.71 for predicting no change", "least_change_taken_as_resolved": "0.8 eV"}}, "failed": {"a barrier's change between two metals on one substrate": "an error of 0.44 eV, against a bar of 0.40 and 0.38 for predicting no change", "work of separation": "an error in a change of 1.04 J/m², against a bar of 0.45 and 0.54 for predicting no change"}}, "known_limit": "Against measurements of liquid metals on crystals with a gap, this method's works of separation did worse than predicting no change. They are those of ideal, clean faces, and can be many times the measured ones, above all on diamond, SiC and nitrides. Where our DFT code holds a lanthanide's 4f shell in the core, it uses pslibrary's PAW files with an added f projector. That projector was set by agreement with VASP, so a repeat in VASP isn't wholly independent.", "warnings": ["The 4f electrons of Dy are held in the core, as for a trivalent atom, by pslibrary's PAW files with an added f projector that was set by agreement with VASP.", "Nothing tests how far the two crystals would react in time, or whether this interface could be grown. Other faces, endings or oxygen contents can give very different values."], "caution": "Some of these results are doubtful; see the notes after them.", "substrate": {"formula": "RbDyS2", "space_group": "R-3m", "lattice_lengths_A": [4.041, 4.041, 22.827], "face": "(10-14)", "cells_in_the_ending": 1, "outer_planes_before_relaxing": "RbDyS, S at 0.5 Å, RbDyS at 3.1 Å", "on_the_relaxed_bare_face": "each element's outermost atom lies at a depth of 0.0 Å for Rb, 0.1 Å for S and 0.5 Å for Dy", "hse06_gap_eV": 3.14, "r2scan_rvv10_gap_without_spin_orbit_coupling_eV": 2.6, "spin_orbit_coupling_included": true, "bare_ionisation_energy_eV": 5.16, "bare_electron_affinity_eV": 2.02}, "film": {"formula": "C", "space_group": "P6_3/mmc", "lattice_lengths_A": [2.456, 2.456, 6.64], "face": "(0001)", "cells_in_the_ending": 1, "outer_planes_before_relaxing": "C₂, C₂ at 3.3 Å", "note": "The lattice lengths are the unstrained crystal's, and the bare levels the strained film's.", "bare_work_function_eV": 4.4}, "fit": "20 cells of C(0001) on 3 of RbDyS₂(10-14), with [10-10] along [20-2-1], in 108.2 Å² and 244 atoms; the film is strained by +4.9% and −1.3% in the plane and +0.4% along its normal", "values": {"electron_barrier_eV": 2.57, "hole_barrier_eV": 0.57, "work_of_separation_J_per_m2": 0.3, "shortest_distance_across_A": 3.44, "interface_dipole_eV": -0.19}, "standard_errors": {"electron_barrier_eV": 0.26, "hole_barrier_eV": 0.26, "interface_dipole_eV": 0.26}, "definitions": {"electron_barrier_eV": "The substrate's conduction edge less the Fermi level.", "hole_barrier_eV": "The Fermi level less the substrate's valence edge.", "work_of_separation_J_per_m2": "The energy to part the interface into two relaxed slabs, with the film still strained.", "shortest_distance_across_A": "The shortest distance between an atom of the substrate and one of the film.", "interface_dipole_eV": "How far joining raises the film's levels against the substrate's, from where a common vacuum level puts them.", "standard_errors": "Rough allowances for tied endings, a field in a slab, charge in r²SCAN's bands or a semimetal's gap on the k-mesh. They aren't statistical, and leave out the method's own error."}, "search": ["the learned potential PET-MAD, with D3's dispersion, relaxed 32 placings, and has a work of separation of 0.15 J/m² for this one", "RbDyS₂ ends, before relaxing and in one cell of its face, in RbDyS, S at 0.5 Å, RbDyS at 3.1 Å", "C ends, before relaxing and in one cell of its face, in C₂, C₂ at 3.3 Å", "the potential has no spin, and was given Y in place of Dy"], "other_endings": [], "bonding": "shortest distance across 3.44 Å (C–Rb, the film's atom first); contacts within 1.17 times their covalent radii and 0.7 Å of both atoms' shortest: C–Rb 1.8 per nm² at 3.44–3.45 Å", "structure": {"cell_A": [[0.0, 8.926, 0.0], [-12.124, 0.0, 0.0], [0.0, 0.0, 46.08]], "symbols": "S Rb Dy S S Rb Dy S S Rb Dy S S Rb Dy S S Rb Dy S S Rb Dy S S Rb Dy S S Rb Dy S S Rb Dy S S Rb Dy S S Rb Dy S S Rb Dy S S Rb Dy S S Rb Dy S S Rb Dy S S Rb Dy S S Rb Dy S S Rb Dy S S Rb Dy S S Rb Dy S S Rb Dy S C C C C C C C C C C C C C C C C C C C C C C C C C C C C C C C C C C C C C C C C C C C C C C C C C C C C C C C C C C C C C C C C C C C C C C C C C C C C C C C C C C C C C C C C C C C C C C C C C C C C C C C C C C C C C C C C C C C C C C C C C C C C C C C C C C C C C C C C C C C C C C C C C C C C C C C C C C C C C C C C", "substrate_atoms": 84, "positions_from_the_learned_potential_A": [[-6.06, 0.53, 6.73], [-8.08, 6.78, 6.69], [-8.08, 2.26, 7.17], [-6.06, 4.17, 7.16], [-8.08, 2.36, 9.81], [-6.06, 8.65, 9.91], [-6.06, 4.27, 9.92], [-4.04, 6.1, 10.13], [-6.06, 4.21, 12.7], [-8.08, 1.61, 12.92], [-8.08, 6.07, 12.92], [-6.06, 7.93, 13.15], [-8.08, 6.04, 15.68], [-6.06, 3.44, 15.91], [-6.06, 7.9, 15.91], [-4.04, 0.84, 16.13], [-6.06, 7.87, 18.67], [-8.08, 5.27, 18.89], [-8.08, 0.8, 18.89], [-6.06, 2.67, 19.12], [-8.08, 0.77, 21.68], [-6.06, 7.15, 21.9], [-6.06, 2.6, 21.91], [-4.04, 4.51, 21.99], [-6.06, 2.73, 24.65], [-8.08, 0.12, 25.27], [-8.08, 4.65, 24.6], [-6.06, 6.36, 25.04], [-2.02, 0.53, 6.73], [-4.04, 6.78, 6.69], [-4.04, 2.26, 7.17], [-2.02, 4.17, 7.16], [-4.04, 2.36, 9.81], [-2.02, 8.65, 9.91], [-2.02, 4.27, 9.92], [-0.0, 6.1, 10.13], [-2.02, 4.21, 12.7], [-4.04, 1.61, 12.92], [-4.04, 6.07, 12.92], [-2.02, 7.93, 13.15], [-4.04, 6.04, 15.68], [-2.02, 3.44, 15.91], [-2.02, 7.9, 15.91], [-0.0, 0.84, 16.13], [-2.02, 7.87, 18.67], [-4.04, 5.27, 18.89], [-4.04, 0.8, 18.89], [-2.02, 2.67, 19.12], [-4.04, 0.77, 21.68], [-2.02, 7.14, 21.9], [-2.02, 2.6, 21.91], [-0.0, 4.51, 21.99], [-2.02, 2.73, 24.65], [-4.04, 0.12, 25.26], [-4.04, 4.64, 24.64], [-2.02, 6.36, 25.03], [-10.1, 0.53, 6.73], [-12.12, 6.78, 6.69], [-0.0, 2.26, 7.17], [-10.1, 4.17, 7.16], [-12.12, 2.36, 9.81], [-10.1, 8.65, 9.91], [-10.1, 4.27, 9.92], [-8.08, 6.1, 10.13], [-10.1, 4.21, 12.7], [-12.12, 1.61, 12.92], [-12.12, 6.07, 12.92], [-10.1, 7.93, 13.15], [-12.12, 6.04, 15.68], [-10.1, 3.44, 15.91], [-10.1, 7.9, 15.91], [-8.08, 0.84, 16.13], [-10.1, 7.87, 18.67], [-12.12, 5.27, 18.89], [-12.12, 0.8, 18.89], [-10.1, 2.67, 19.12], [-0.0, 0.77, 21.68], [-10.1, 7.15, 21.9], [-10.11, 2.6, 21.91], [-8.08, 4.51, 21.97], [-10.1, 2.73, 24.65], [-12.12, 0.12, 25.28], [-0.0, 4.64, 24.62], [-10.1, 6.36, 25.04], [-7.93, 1.67, 39.39], [-9.14, 2.42, 39.39], [-7.9, 1.59, 35.82], [-9.11, 0.84, 35.82], [-7.93, 1.63, 32.32], [-9.14, 2.38, 32.32], [-7.93, 1.52, 28.89], [-9.14, 0.77, 28.9], [-9.14, 3.9, 39.39], [-10.35, 4.65, 39.39], [-9.11, 3.82, 35.82], [-10.33, 3.07, 35.82], [-9.14, 3.86, 32.33], [-10.36, 4.61, 32.31], [-9.14, 3.75, 28.91], [-10.35, 2.99, 28.9], [-7.93, 6.13, 39.39], [-9.14, 6.88, 39.39], [-7.9, 6.05, 35.82], [-9.11, 5.3, 35.82], [-7.93, 6.09, 32.32], [-9.14, 6.84, 32.32], [-7.93, 5.99, 28.9], [-9.13, 5.23, 28.92], [-9.14, 8.36, 39.39], [-10.35, 0.19, 39.39], [-9.11, 8.28, 35.82], [-10.33, 7.53, 35.82], [-9.14, 8.32, 32.31], [-10.35, 0.15, 32.32], [-9.14, 8.21, 28.9], [-10.35, 7.46, 28.9], [-10.35, 1.67, 39.39], [-11.56, 2.42, 39.39], [-10.33, 1.59, 35.82], [-11.54, 0.84, 35.82], [-10.35, 1.63, 32.32], [-11.57, 2.38, 32.32], [-10.36, 1.51, 28.9], [-11.57, 0.76, 28.89], [-11.56, 3.9, 39.39], [-0.65, 4.65, 39.39], [-11.54, 3.82, 35.82], [-0.63, 3.07, 35.82], [-11.57, 3.86, 32.31], [-0.66, 4.61, 32.31], [-11.56, 3.75, 28.88], [-0.65, 3.0, 28.87], [-10.35, 6.13, 39.39], [-11.56, 6.88, 39.39], [-10.33, 6.05, 35.82], [-11.54, 5.3, 35.82], [-10.35, 6.09, 32.31], [-11.56, 6.85, 32.31], [-10.35, 5.98, 28.91], [-11.56, 5.23, 28.89], [-11.56, 8.36, 39.39], [-0.65, 0.19, 39.39], [-11.54, 8.28, 35.82], [-0.63, 7.53, 35.82], [-11.56, 8.33, 32.32], [-0.65, 0.16, 32.31], [-11.56, 8.21, 28.88], [-0.66, 7.46, 28.87], [-0.65, 1.67, 39.39], [-1.86, 2.42, 39.39], [-0.63, 1.59, 35.82], [-1.84, 0.84, 35.82], [-0.66, 1.64, 32.31], [-1.87, 2.38, 32.32], [-0.65, 1.52, 28.87], [-1.87, 0.77, 28.86], [-1.86, 3.9, 39.39], [-3.08, 4.65, 39.39], [-1.84, 3.82, 35.82], [-3.05, 3.07, 35.82], [-1.87, 3.86, 32.32], [-3.08, 4.61, 32.31], [-1.86, 3.75, 28.86], [-3.08, 3.0, 28.85], [-0.65, 6.13, 39.39], [-1.86, 6.88, 39.39], [-0.63, 6.05, 35.82], [-1.84, 5.3, 35.82], [-0.65, 6.1, 32.31], [-1.87, 6.84, 32.3], [-0.65, 5.98, 28.88], [-1.86, 5.23, 28.87], [-1.86, 8.36, 39.39], [-3.08, 0.19, 39.39], [-1.84, 8.28, 35.82], [-3.05, 7.53, 35.82], [-1.86, 8.33, 32.3], [-3.08, 0.15, 32.31], [-1.87, 8.21, 28.86], [-3.09, 7.46, 28.85], [-3.08, 1.67, 39.39], [-4.29, 2.42, 39.39], [-3.05, 1.59, 35.82], [-4.26, 0.84, 35.82], [-3.08, 1.62, 32.31], [-4.29, 2.37, 32.32], [-3.08, 1.52, 28.84], [-4.29, 0.77, 28.85], [-4.29, 3.9, 39.39], [-5.5, 4.65, 39.39], [-4.26, 3.82, 35.82], [-5.48, 3.07, 35.82], [-4.29, 3.85, 32.31], [-5.5, 4.6, 32.32], [-4.29, 3.76, 28.85], [-5.5, 3.01, 28.87], [-3.08, 6.13, 39.39], [-4.29, 6.88, 39.39], [-3.05, 6.05, 35.82], [-4.26, 5.3, 35.82], [-3.07, 6.09, 32.3], [-4.29, 6.83, 32.3], [-3.07, 5.98, 28.86], [-4.29, 5.24, 28.85], [-4.29, 8.36, 39.39], [-5.5, 0.19, 39.39], [-4.26, 8.28, 35.82], [-5.48, 7.53, 35.82], [-4.29, 8.31, 32.3], [-5.5, 0.13, 32.3], [-4.29, 8.22, 28.86], [-5.51, 7.46, 28.87], [-5.5, 1.67, 39.39], [-6.71, 2.42, 39.39], [-5.48, 1.59, 35.82], [-6.69, 0.84, 35.82], [-5.5, 1.62, 32.31], [-6.71, 2.37, 32.32], [-5.51, 1.52, 28.86], [-6.72, 0.77, 28.88], [-6.71, 3.9, 39.39], [-7.93, 4.65, 39.39], [-6.69, 3.82, 35.82], [-7.9, 3.07, 35.82], [-6.72, 3.86, 32.31], [-7.93, 4.61, 32.32], [-6.71, 3.76, 28.89], [-7.92, 3.0, 28.9], [-5.5, 6.13, 39.39], [-6.71, 6.88, 39.39], [-5.48, 6.05, 35.82], [-6.69, 5.3, 35.82], [-5.5, 6.08, 32.31], [-6.71, 6.83, 32.32], [-5.5, 5.98, 28.87], [-6.71, 5.24, 28.89], [-6.71, 8.36, 39.39], [-7.93, 0.19, 39.39], [-6.69, 8.28, 35.82], [-7.9, 7.53, 35.82], [-6.71, 8.31, 32.31], [-7.92, 0.14, 32.32], [-6.71, 8.22, 28.88], [-7.92, 7.46, 28.9]], "relaxed_positions_A": [[-6.06, 0.53, 6.73], [-8.08, 6.78, 6.69], [-8.08, 2.26, 7.17], [-6.06, 4.17, 7.16], [-8.08, 2.36, 9.81], [-6.06, 8.65, 9.91], [-6.06, 4.27, 9.92], [-4.04, 6.1, 10.13], [-6.06, 4.21, 12.7], [-8.08, 1.61, 12.92], [-8.08, 6.07, 12.92], [-6.06, 7.93, 13.15], [-8.08, 6.04, 15.68], [-6.06, 3.44, 15.91], [-6.06, 7.9, 15.91], [-4.04, 0.84, 16.13], [-6.06, 7.87, 18.67], [-8.08, 5.27, 18.89], [-8.08, 0.8, 18.89], [-6.06, 2.67, 19.12], [-8.08, 0.76, 21.68], [-6.06, 7.13, 21.89], [-6.06, 2.59, 21.89], [-4.04, 4.49, 22.01], [-6.06, 2.68, 24.66], [-8.08, 0.08, 25.18], [-8.08, 4.58, 24.64], [-6.06, 6.31, 25.06], [-2.02, 0.53, 6.73], [-4.04, 6.78, 6.69], [-4.04, 2.26, 7.17], [-2.02, 4.17, 7.16], [-4.04, 2.36, 9.81], [-2.02, 8.65, 9.91], [-2.02, 4.27, 9.92], [-0.0, 6.1, 10.13], [-2.02, 4.21, 12.7], [-4.04, 1.61, 12.92], [-4.04, 6.07, 12.92], [-2.02, 7.93, 13.15], [-4.04, 6.04, 15.68], [-2.02, 3.44, 15.91], [-2.02, 7.9, 15.91], [0.0, 0.84, 16.13], [-2.02, 7.87, 18.67], [-4.04, 5.27, 18.89], [-4.04, 0.8, 18.89], [-2.02, 2.67, 19.12], [-4.04, 0.76, 21.68], [-2.02, 7.13, 21.89], [-2.02, 2.59, 21.89], [0.0, 4.49, 22.01], [-2.02, 2.69, 24.66], [-4.04, 0.08, 25.15], [-4.04, 4.58, 24.63], [-2.02, 6.31, 25.06], [-10.1, 0.53, 6.73], [-12.12, 6.78, 6.69], [-0.0, 2.26, 7.17], [-10.1, 4.17, 7.16], [-12.12, 2.36, 9.81], [-10.1, 8.65, 9.91], [-10.1, 4.27, 9.92], [-8.08, 6.1, 10.13], [-10.1, 4.21, 12.7], [-12.12, 1.61, 12.92], [-12.12, 6.07, 12.92], [-10.1, 7.93, 13.15], [-12.12, 6.04, 15.68], [-10.1, 3.44, 15.91], [-10.1, 7.9, 15.91], [-8.08, 0.84, 16.13], [-10.1, 7.87, 18.67], [-12.12, 5.27, 18.89], [-12.12, 0.8, 18.89], [-10.1, 2.67, 19.12], [-0.0, 0.76, 21.68], [-10.1, 7.14, 21.89], [-10.1, 2.59, 21.89], [-8.08, 4.49, 22.01], [-10.1, 2.68, 24.66], [-12.13, 0.08, 25.16], [0.0, 4.58, 24.63], [-10.1, 6.31, 25.06], [-7.95, 1.72, 38.9], [-9.17, 2.47, 38.9], [-7.93, 1.64, 35.33], [-9.14, 0.89, 35.33], [-7.93, 1.55, 31.91], [-9.14, 2.31, 31.91], [-7.93, 1.6, 28.49], [-9.14, 0.85, 28.49], [-9.17, 3.95, 38.9], [-10.38, 4.7, 38.9], [-9.14, 3.87, 35.33], [-10.35, 3.12, 35.33], [-9.13, 3.79, 31.91], [-10.34, 4.54, 31.91], [-9.15, 3.84, 28.49], [-10.36, 3.08, 28.48], [-7.95, 6.18, 38.9], [-9.17, 6.93, 38.9], [-7.93, 6.1, 35.33], [-9.14, 5.35, 35.33], [-7.92, 6.02, 31.91], [-9.14, 6.77, 31.91], [-7.93, 6.06, 28.5], [-9.15, 5.32, 28.5], [-9.17, 8.42, 38.9], [-10.38, 0.24, 38.9], [-9.14, 8.33, 35.33], [-10.35, 7.58, 35.33], [-9.14, 8.25, 31.91], [-10.35, 0.07, 31.91], [-9.14, 8.3, 28.5], [-10.35, 7.55, 28.51], [-10.38, 1.72, 38.9], [-11.59, 2.47, 38.9], [-10.35, 1.64, 35.33], [-11.56, 0.89, 35.33], [-10.35, 1.55, 31.91], [-11.56, 2.31, 31.91], [-10.35, 1.6, 28.49], [-11.56, 0.85, 28.5], [-11.59, 3.95, 38.9], [-0.68, 4.7, 38.9], [-11.56, 3.87, 35.33], [-0.65, 3.12, 35.33], [-11.56, 3.79, 31.91], [-0.65, 4.54, 31.91], [-11.57, 3.84, 28.5], [-0.66, 3.09, 28.49], [-10.38, 6.18, 38.9], [-11.59, 6.93, 38.9], [-10.35, 6.1, 35.33], [-11.56, 5.35, 35.33], [-10.35, 6.02, 31.91], [-11.56, 6.77, 31.91], [-10.36, 6.07, 28.5], [-11.57, 5.32, 28.51], [-11.59, 8.42, 38.9], [-0.68, 0.24, 38.9], [-11.56, 8.33, 35.33], [-0.65, 7.58, 35.33], [-11.56, 8.25, 31.91], [-0.65, 0.08, 31.91], [-11.57, 8.3, 28.51], [-0.65, 7.55, 28.51], [-0.68, 1.72, 38.9], [-1.89, 2.47, 38.9], [-0.65, 1.64, 35.33], [-1.86, 0.89, 35.33], [-0.65, 1.56, 31.91], [-1.86, 2.31, 31.91], [-0.66, 1.6, 28.49], [-1.87, 0.85, 28.48], [-1.89, 3.95, 38.9], [-3.1, 4.7, 38.9], [-1.86, 3.87, 35.33], [-3.08, 3.12, 35.33], [-1.86, 3.79, 31.91], [-3.08, 4.54, 31.91], [-1.87, 3.83, 28.49], [-3.08, 3.08, 28.48], [-0.68, 6.18, 38.9], [-1.89, 6.93, 38.9], [-0.65, 6.1, 35.33], [-1.86, 5.35, 35.33], [-0.65, 6.02, 31.91], [-1.86, 6.77, 31.91], [-0.66, 6.07, 28.5], [-1.87, 5.31, 28.5], [-1.89, 8.42, 38.9], [-3.1, 0.24, 38.9], [-1.86, 8.33, 35.33], [-3.08, 7.58, 35.33], [-1.86, 8.25, 31.91], [-3.07, 0.08, 31.91], [-1.87, 8.3, 28.49], [-3.08, 7.54, 28.5], [-3.1, 1.72, 38.9], [-4.32, 2.47, 38.9], [-3.08, 1.64, 35.33], [-4.29, 0.89, 35.33], [-3.08, 1.56, 31.92], [-4.29, 2.31, 31.91], [-3.08, 1.6, 28.49], [-4.29, 0.85, 28.5], [-4.32, 3.95, 38.9], [-5.53, 4.7, 38.9], [-4.29, 3.87, 35.33], [-5.5, 3.12, 35.33], [-4.29, 3.79, 31.91], [-5.5, 4.54, 31.91], [-4.3, 3.83, 28.49], [-5.51, 3.08, 28.48], [-3.1, 6.18, 38.9], [-4.32, 6.93, 38.9], [-3.08, 6.1, 35.33], [-4.29, 5.35, 35.33], [-3.08, 6.02, 31.91], [-4.29, 6.77, 31.91], [-3.08, 6.06, 28.5], [-4.29, 5.32, 28.51], [-4.32, 8.42, 38.9], [-5.53, 0.24, 38.9], [-4.29, 8.33, 35.33], [-5.5, 7.58, 35.33], [-4.28, 8.25, 31.91], [-5.5, 0.07, 31.91], [-4.29, 8.29, 28.51], [-5.5, 7.54, 28.51], [-5.53, 1.72, 38.9], [-6.74, 2.47, 38.9], [-5.5, 1.64, 35.33], [-6.71, 0.89, 35.33], [-5.5, 1.55, 31.91], [-6.71, 2.31, 31.91], [-5.51, 1.6, 28.49], [-6.72, 0.85, 28.49], [-6.74, 3.95, 38.9], [-7.95, 4.7, 38.9], [-6.71, 3.87, 35.33], [-7.93, 3.12, 35.33], [-6.71, 3.79, 31.91], [-7.92, 4.54, 31.91], [-6.72, 3.84, 28.49], [-7.93, 3.09, 28.49], [-5.53, 6.18, 38.9], [-6.74, 6.93, 38.9], [-5.5, 6.1, 35.33], [-6.71, 5.35, 35.33], [-5.5, 6.02, 31.91], [-6.71, 6.77, 31.91], [-5.51, 6.07, 28.5], [-6.72, 5.32, 28.5], [-6.74, 8.42, 38.9], [-7.95, 0.24, 38.9], [-6.71, 8.33, 35.33], [-7.93, 7.58, 35.33], [-6.71, 8.25, 31.91], [-7.93, 0.07, 31.91], [-6.72, 8.3, 28.5], [-7.93, 7.54, 28.51]], "largest_force_eV_per_A": 0.172}, "notes_on_the_results": {"warnings": ["C has few states at its Fermi level, which its faces, strain or doping can therefore move, and it's calculated without spin–orbit coupling. On this k-mesh its slab shows a gap of 0.53 eV, within which that level is unsure, and the standard errors allow half of it."]}, "run_times": ["structure search with the learned potential PET-MAD and D3 (244 atoms): 907 s on 16 vCPUs (Intel Xeon).", "r²SCAN+rVV10 potentials and edges of a bulk crystal in our DFT code (4 atoms): 4 s on 16 vCPUs (AMD EPYC).", "HSE06 band edges of a bulk crystal in our DFT code (4 atoms): 16 s on 16 vCPUs (AMD EPYC).", "r²SCAN+rVV10 relaxation of a slab in our DFT code, 4 runs (84 to 244 atoms): 175 to 2,205 s each on 16 vCPUs (Intel Xeon).", "r²SCAN+rVV10 single point of a slab in our DFT code (244 atoms): 508 s on 60 vCPUs (Intel Xeon).", "r²SCAN+rVV10 single point of a slab in our DFT code, 2 runs (84 to 160 atoms): 176 to 183 s each on 16 vCPUs (Intel Xeon)."]}